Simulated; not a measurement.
{"material": "amorphous Si₅₅Al₂₉Y₁₆ oxide", "family": "silicate, aluminate and oxynitride glasses", "design": {"Al": 29, "Mg": 0, "Sr": 0, "La": 0, "Y": 16, "Sc": 0, "Ta": 0, "Ti": 0, "nitrogen": 0}, "nominal_atomic_percent": {"Si": 19.82, "Al": 10.45, "Y": 5.77, "O": 63.96}, "method": "One small cell of this glass, which a learned potential quenched from the melt. r²SCAN in the DFT code relaxed the atoms without spin, in a cell whose volume the potential had set, and HSE06 was run on the result. A gap lies between a cell's highest filled and lowest empty levels at Γ, so tail and defect states count. The formation energy is from the elements' crystals and O₂ and N₂ molecules, with no correction. The quench is many orders of magnitude faster than any real melt's, and the glass has no hydrogen or pores, so a deposited film may be denser or lighter. This composition may crystallise or unmix when it is really melted.", "check_against_measurements": "None of these values has been checked against measurements.", "atoms_in_the_cell": {"Al": 8, "O": 50, "Si": 16, "Y": 4}, "shows_crystalline_order": false, "formation_energy_ev_per_atom": -3.078, "r2scan_gap_ev": 4.617, "hse06_gap_ev": 5.743, "relaxation": {"converged": true, "steps": 6, "energy_change_ev": -0.108, "largest_force_left_ev_per_angstrom": 0.058}, "structure_from_the_learned_potential": {"cubic_cell_side_angstrom": 10.272, "positions_angstrom": {"Al": [[4.133, 4.459, 0.972], [1.895, 5.943, 5.49], [6.956, 1.948, 7.515], [7.627, 9.069, 4.094], [3.038, 0.063, 4.415], [1.3, 2.88, 4.518], [0.305, 5.737, 3.306], [6.873, 1.579, 2.555]], "O": [[6.875, 9.489, 5.584], [8.916, 8.396, 0.497], [10.042, 4.555, 1.863], [9.874, 8.763, 6.404], [7.454, 6.56, 9.875], [5.846, 4.314, 0.869], [0.186, 3.598, 8.646], [8.181, 6.788, 6.334], [1.391, 6.24, 9.785], [2.305, 7.933, 7.88], [6.324, 9.014, 0.13], [9.848, 2.204, 0.611], [3.282, 5.869, 1.399], [8.505, 1.763, 8.392], [5.32, 1.691, 3.238], [6.721, 1.782, 0.793], [8.129, 2.771, 2.684], [2.636, 8.291, 0.649], [7.864, 8.672, 8.282], [0.918, 7.161, 4.596], [0.791, 6.818, 1.915], [7.216, 7.416, 3.88], [2.82, 1.893, 4.215], [3.369, 9.637, 2.864], [0.734, 2.578, 6.12], [1.113, 5.754, 7.029], [3.587, 0.504, 0.449], [9.464, 9.027, 3.868], [6.742, 2.699, 5.986], [3.914, 6.064, 8.38], [4.283, 10.155, 5.553], [1.48, 4.678, 4.278], [1.297, 0.172, 1.35], [2.619, 3.78, 7.327], [7.55, 0.006, 2.815], [4.569, 3.783, 4.569], [1.494, 9.783, 4.912], [5.916, 0.502, 7.556], [4.949, 8.358, 7.295], [6.066, 2.662, 8.908], [3.456, 6.62, 5.84], [3.478, 3.207, 2.062], [9.881, 7.193, 8.427], [9.043, 5.598, 4.084], [3.608, 3.808, 9.662], [0.407, 2.326, 3.099], [8.18, 3.864, 9.973], [6.627, 5.173, 5.123], [1.727, 1.64, 8.577], [5.089, 4.266, 7.125]], "Si": [[4.104, 2.676, 3.492], [7.778, 6.238, 4.813], [1.302, 2.828, 7.59], [8.861, 7.871, 7.296], [5.77, 3.954, 5.685], [2.763, 9.713, 1.403], [3.85, 4.444, 8.145], [6.664, 3.249, 0.025], [2.103, 6.808, 0.924], [3.731, 7.285, 7.285], [5.518, 9.652, 6.407], [7.535, 8.154, 9.844], [9.597, 3.027, 2.153], [1.188, 6.794, 8.226], [0.365, 8.679, 4.963], [9.267, 2.761, 9.377]], "Y": [[5.463, 0.46, 9.71], [2.056, 2.102, 0.325], [9.373, 6.067, 0.27], [9.53, 9.912, 1.82]]}}, "structure_relaxed_by_dft": {"cubic_cell_side_angstrom": 10.272, "positions_angstrom": {"Al": [[4.159, 4.486, 0.978], [1.915, 5.937, 5.486], [6.959, 1.945, 7.516], [7.567, 9.051, 4.063], [3.034, 0.045, 4.411], [1.292, 2.858, 4.527], [0.304, 5.751, 3.312], [6.887, 1.579, 2.562]], "O": [[6.83, 9.493, 5.55], [8.915, 8.382, 0.485], [10.077, 4.547, 1.854], [9.935, 8.748, 6.418], [7.433, 6.579, 9.826], [5.871, 4.363, 0.855], [0.187, 3.567, 8.653], [8.183, 6.836, 6.269], [1.377, 6.27, 9.776], [2.289, 7.96, 7.869], [6.355, 9.059, 0.095], [9.862, 2.176, 0.615], [3.226, 5.848, 1.409], [8.505, 1.74, 8.405], [5.334, 1.665, 3.262], [6.665, 1.807, 0.807], [8.123, 2.803, 2.668], [2.656, 8.294, 0.659], [7.88, 8.686, 8.252], [0.929, 7.139, 4.58], [0.764, 6.856, 1.908], [7.146, 7.407, 3.831], [2.822, 1.883, 4.183], [3.425, 9.595, 2.882], [0.767, 2.519, 6.145], [1.112, 5.783, 7.015], [3.593, 0.508, 0.489], [9.413, 8.931, 3.884], [6.744, 2.71, 5.996], [3.872, 6.078, 8.395], [4.237, 10.172, 5.6], [1.469, 4.66, 4.291], [1.336, 0.171, 1.421], [2.616, 3.795, 7.342], [7.593, 0.011, 2.79], [4.574, 3.759, 4.598], [1.456, 9.774, 4.818], [5.928, 0.492, 7.565], [4.943, 8.36, 7.311], [6.086, 2.686, 8.901], [3.457, 6.65, 5.842], [3.531, 3.216, 2.069], [9.856, 7.166, 8.421], [9.018, 5.606, 4.034], [3.624, 3.815, 9.674], [0.393, 2.313, 3.11], [8.201, 3.849, 9.997], [6.618, 5.178, 5.119], [1.779, 1.641, 8.618], [5.085, 4.291, 7.14]], "Si": [[4.126, 2.663, 3.503], [7.752, 6.254, 4.773], [1.333, 2.818, 7.613], [8.872, 7.873, 7.27], [5.772, 3.967, 5.706], [2.796, 9.703, 1.438], [3.846, 4.461, 8.156], [6.662, 3.269, 0.029], [2.08, 6.817, 0.924], [3.715, 7.301, 7.291], [5.494, 9.655, 6.417], [7.543, 8.175, 9.802], [9.597, 3.031, 2.151], [1.177, 6.818, 8.213], [0.357, 8.648, 4.949], [9.268, 2.738, 9.382]], "Y": [[5.447, 0.491, 9.711], [2.069, 2.091, 0.38], [9.333, 6.074, 0.244], [9.582, 9.834, 1.869]]}}, "run_times": ["a learned potential's quench at 7 K/ps in LAMMPS, 4 melts to a run, 4 runs (397 to 402 atoms): 3,700 to 3,757 s each on 4 vCPUs (AMD EPYC).", "a learned potential's quench of 6 small cells in LAMMPS (78 atoms): 205 s on 4 vCPUs (AMD EPYC).", "r²SCAN relaxation, 6 runs (78 to 83 atoms): 30 to 80 s each on 16 vCPUs (Intel Xeon).", "r²SCAN single point, 6 runs (78 to 83 atoms): 10 to 13 s each on 16 vCPUs (Intel Xeon).", "HSE06 single point, 6 runs (78 to 83 atoms): 24 to 31 s each on 16 vCPUs (Intel Xeon)."]}